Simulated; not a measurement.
{"formula": "Ba5Pd2Ga", "space_group": "I4/mcm", "property": "orbital make-up of the electronic states", "method": {"name": "r²SCAN, with Löwdin's projections of the states", "program": "our DFT code", "known_error": "In our tests on 61 crystals, our DFT code and VASP agreed within 0.05 eV on a centre and 1 point on a share nine times in ten, but another choice of orbitals often changes a share by 10 to 60% of itself, and typically moves a centre by 0.1 eV, or by 0.3 for an early metal's d and 0.7 for a metal's p."}, "notes": ["Our DFT code projects the states on free atoms' orbitals, made orthogonal by Löwdin's method, and our own script averages over energy, so counts and shares are approximate.", "A shell's centre is the mean energy of the middle 80% of its filled states, over all its element's atoms, and its marks are the means around their 10% and 90% points. Its count includes its share of the bonds, so a formally empty shell has one too.", "Energies are from the Fermi level, and states are counted down to −12 eV, or −17 for Ba 5p, Ga 4s and Ga 4p. A shell may have gaps between its marks, so its centre is a mean and needn't be a level. Weight in a distant band can pull a mark far out, and the centre too.", "Densities of states are of both spins, and are converged to about 5%, except beside narrow peaks and in dips. Those at the Fermi level are averaged over about 0.1 eV, so beside a steep edge they take in its tail.", "The rest of the states lies in shells that aren't named, such as most elements' outer s, or in no orbital, as between the atoms. Most metals' empty p shells aren't projected on, so their neighbours' counts and shares take in part of that weight.", "The empty d shell of Ba is projected on for the shares, and not for the counts.", "The d shell of Ba is wide enough to take in part of the neighbours' states, so its weight at the Fermi level can be too high.", "These states are calculated without spin–orbit coupling, which would split Ba 5p."], "caution": "The crystal's structure or ground state is in some doubt; see the notes after the results.", "values": {"filled_shells": {"Ba 5p": {"electrons_per_atom": 6.0, "centre_eV": -14.35, "lower_mark_eV": -14.9, "upper_mark_eV": -14.1}, "Pd 4d": {"electrons_per_atom": 9.7, "centre_eV": -2.85, "lower_mark_eV": -3.4, "upper_mark_eV": -2.3}, "Ga 4s": {"electrons_per_atom": 1.7, "centre_eV": -5.44, "lower_mark_eV": -5.6, "upper_mark_eV": -4.5}, "Ga 4p": {"electrons_per_atom": 3.3, "centre_eV": -0.77, "lower_mark_eV": -2.7, "upper_mark_eV": -0.3}}, "states_at_the_fermi_level_per_eV_per_atom": 0.59, "mean_states_per_eV_per_atom_in_ranges_from_the_fermi_level": {"−1.5 to 0 eV": 0.64, "−0.3 to 0 eV": 0.49, "0 to 0.3 eV": 0.74, "0 to 1.5 eV": 1.18}, "shares_at_the_fermi_level_percent": {"Ba 5d": 61, "Ga 4p": 15, "Pd 4d": 3, "Ga 4s": 1, "the rest": 20}, "states_at_the_fermi_level_per_eV_per_atom_of_its_element": {"Ba 5d": 0.58, "Pd 4d": 0.077, "Ga 4s": 0.027, "Ga 4p": 0.72}}, "structure": {"cell": {"a": 8.598, "c": 15.98}, "sites": [["Ba", "4c", 0, 0, 0], ["Ba", "16l", 0.174, 0.674, 0.1385], ["Pd", "8h", 0.384, 0.884, 0], ["Ga", "4a", 0, 0, 0.25]], "relaxed_in": "r²SCAN", "starting_structure": "a guess, made by putting other elements into another crystal's structure, and relaxing or resizing it with learned potentials"}, "ground_state": {"method": "r²SCAN", "program": "our DFT code", "energy_above_hull_meV_per_atom": 21, "magnetic_order": "ferromagnetic", "kind_of_order_is_decided_in_this_method": false}, "notes_on_the_results": {"notes": ["Within 1.5 eV of the Fermi level the density of states, per eV and atom and averaged over about 0.1 eV, is highest (1.84) at +1.20 eV. Within 1.5 eV of the Fermi level it is lowest (0.45) at −0.15 eV.", "The remaining notes are on the crystal's structure and ground state.", "The magnetic order is undecided, since a rougher run with opposed spins, which are slight within the atomic spheres, ended near or below parallel spins and wasn't followed up. DFT often gives a metal weak moments that the real one lacks, so this one's may not be real."]}, "run_times": {"this_property": ["Our DFT code, r²SCAN single point with density of states, 2 runs (16 atoms, 5×5×5 k-mesh, 9×9×9 k-mesh for the density of states, spin-polarised): 97 s to 4.0 min each on 16 vCPUs.", "Of these, the runs added for the analysis of the shells (methods run: r²SCAN) used 26 vCPU-minutes.", "Of these, the runs added for the analysis of the Fermi level (methods run: r²SCAN) used 65 vCPU-minutes.", "A calculation may also rest on runs that weren't added for it."]}}